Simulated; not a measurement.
{"material": "F-43m BP(110) on P6₃mc MgTe(10-10)", "family": "junctions of semiconductors and insulators", "design": {"substrate": "MgTe", "film": "BP", "fit": 1}, "method": "One abrupt interface between two stoichiometric slabs in vacuum, at 0 K, with the film strained to the substrate. Indices are on the axes of each space group's standard setting. Each crystal was relaxed beforehand in r²SCAN+rVV10 in VASP. The learned potential PET-MAD ranked its faces and endings, and with D3 chose the arrangement, and but for magnetic metals and some other magnets set the film's thinning and inner displacements and each slab's far face, which DFT holds as they are. r²SCAN+rVV10 in our DFT code (PAW, 480 eV, dipole correction) relaxed up to 6 Å on each side of the interface, and the same atoms of each slab alone, for up to three pairs of endings. The values are those of the pair with the highest work of separation less the cost of its two cuts, which is the potential's less what the bare slabs gain in DFT. Band edges are those of the unstrained bulk crystals in HSE06, plus any spin–orbit shift from r²SCAN in VASP, lined up by the atoms' potentials in each slab's middle, and followed to the interface along any field there.", "check_against_measurements": {"summary": "The valence offsets were compared with published measurements on 103 pairs, whatever face was measured, and the conduction offsets on 40, many of them derived from measured gaps. They were 0.91 and 0.93 eV off (root mean square). Half of the valence offsets were within 0.38 eV, but 19 missed by over 1 eV, and the worst by 3.9 eV. Sorted afterwards, those with a face that is said to be made neutral by a partly filled plane, or with a warning of a field, did no better than predicting no change, and those with a gap of over 6 eV were about 1.2 eV off. The work and the dipole are unchecked. About a fifth of the library was added after this comparison: most of its magnets, ordered alloys and semimetals, every crystal of over 24 atoms, and those with Pr, Nd or a noble gas.", "properties": {"valence offset": {"bar": "missed, with a mean error in a change of 0.92 eV, against a bar of 0.35 and 1.76 for predicting no change", "least_change_taken_as_resolved": "0.95 eV"}, "conduction offset": {"bar": "missed, with a mean error in a change of 0.70 eV, against a bar of 0.35 and 1.42 for predicting no change", "least_change_taken_as_resolved": "0.95 eV"}}}, "known_limit": "Our DFT code often warns that a k-mesh, which is shifted off Γ, lacks the crystal's symmetry. For 107 bulk crystals with that warning, the HSE06 gaps were within 0.1 eV of VASP's. Its effect on the slabs is untested.", "warnings": ["Nothing tests how far the two crystals would react in time, or whether this interface could be grown. Other faces, endings or oxygen contents can give very different values."], "substrate": {"formula": "MgTe", "space_group": "P6_3mc", "lattice_lengths_A": [4.554, 4.554, 7.436], "face": "(10-10)", "cells_in_the_ending": 1, "outer_planes_before_relaxing": "MgTe, MgTe at 1.3 Å", "on_the_relaxed_bare_face": "each element's outermost atom lies at a depth of 0.0 Å for Te and 0.9 Å for Mg", "hse06_gap_eV": 3.11, "r2scan_rvv10_gap_without_spin_orbit_coupling_eV": 3.15, "spin_orbit_coupling_included": true, "bare_ionisation_energy_eV": 6.28, "bare_electron_affinity_eV": 3.17}, "film": {"formula": "BP", "space_group": "F-43m", "lattice_lengths_A": [4.527, 4.527, 4.527], "face": "(110)", "cells_in_the_ending": 1, "outer_planes_before_relaxing": "BP, BP at 1.6 Å", "on_the_relaxed_bare_face": "each element's outermost atom lies at a depth of 0.0 Å for P and 0.5 Å for B", "note": "The lattice lengths are the unstrained crystal's, and the bare levels the strained film's.", "hse06_gap_eV": 1.95, "r2scan_rvv10_gap_without_spin_orbit_coupling_eV": 1.38, "spin_orbit_coupling_included": false, "bare_ionisation_energy_eV": 6.09, "bare_electron_affinity_eV": 4.14}, "fit": "7 cells of BP(110) on 3 of MgTe(10-10), with [001] along [1-210], in 101.6 Å² and 256 atoms; the film is strained by +0.6% and −0.4% in the plane and +0.0% along its normal", "values": {"valence_offset_eV": 0.2, "conduction_offset_eV": -0.96, "work_of_separation_J_per_m2": 0.59, "shortest_distance_across_A": 2.35, "interface_dipole_eV": 0.02, "alignment": "straddling (type I), with the lower conduction edge in BP and the higher valence edge in BP"}, "standard_errors": {}, "definitions": {"valence_offset_eV": "The film's valence edge less the substrate's.", "conduction_offset_eV": "The film's conduction edge less the substrate's.", "work_of_separation_J_per_m2": "The energy to part the interface into two relaxed slabs, with the film still strained.", "shortest_distance_across_A": "The shortest distance between an atom of the substrate and one of the film.", "interface_dipole_eV": "How far joining raises the film's levels against the substrate's, from where a common vacuum level puts them."}, "search": ["the learned potential PET-MAD, with D3's dispersion, relaxed 32 placings, and has a work of separation of 0.63 J/m² for this one", "MgTe ends, before relaxing and in one cell of its face, in MgTe, MgTe at 1.3 Å", "BP ends, before relaxing and in one cell of its face, in BP, BP at 1.6 Å"], "other_endings": [], "bonding": "shortest distance across 2.35 Å (B–Te, the film's atom first); contacts within 1.17 times their covalent radii and 0.7 Å of both atoms' shortest: B–Te 3.0 per nm² at 2.35–2.42 Å, P–Mg 3.0 per nm² at 2.61–2.74 Å", "structure": {"cell_A": [[4.554, 0.0, 0.0], [0.0, 22.308, 0.0], [0.0, 0.0, 53.76]], "symbols": "Mg Te Mg Te Mg Te Mg Te Mg Te Mg Te Mg Te Mg Te Mg Te Mg Te Mg Te Mg Te Mg Te Mg Te Mg Te Mg Te Mg Te Mg Te Mg Te Mg Te Mg Te Mg Te Mg Te Mg Te Mg Te Mg Te Mg Te Mg Te Mg Te Mg Te B P B P B P B P B P B P B P B P B P B P B P B P B P B P B P B P B P B P B P B P B P B P B P B P B P B P B P B P B P B P B P B P B P B P B P B P B P B P B P B P B P B P B P B P B P B P B P B P B P B P B P B P B P B P B P B P B P B P B P B P B P B P B P B P B P B P B P B P B P B P B P B P B P B P B P B P B P B P B P B P B P B P B P B P B P B P B P B P B P B P B P B P B P B P B P B P B P B P", "substrate_atoms": 60, "positions_from_the_learned_potential_A": [[0.0, 21.81, 7.6], [4.55, 4.42, 6.74], [2.28, 3.75, 8.17], [2.28, 0.88, 8.3], [2.28, 22.29, 10.96], [2.28, 4.64, 10.87], [0.0, 3.74, 12.22], [0.0, 0.95, 12.22], [4.55, 0.02, 14.85], [4.55, 4.66, 14.85], [2.28, 3.74, 16.16], [2.28, 0.95, 16.16], [2.28, 0.02, 18.79], [2.28, 4.66, 18.79], [0.01, 3.68, 20.04], [4.51, 0.93, 20.1], [4.33, 0.1, 22.81], [0.61, 4.58, 22.56], [3.06, 3.93, 24.21], [2.03, 1.22, 23.95], [0.0, 6.94, 7.6], [4.55, 11.86, 6.74], [2.28, 11.19, 8.17], [2.28, 8.32, 8.3], [2.28, 7.42, 10.96], [2.28, 12.07, 10.87], [0.0, 11.17, 12.22], [0.0, 8.38, 12.22], [4.55, 7.46, 14.85], [4.55, 12.1, 14.85], [2.28, 11.17, 16.16], [2.28, 8.38, 16.16], [2.28, 7.46, 18.79], [2.28, 12.1, 18.79], [0.02, 11.25, 20.15], [4.52, 8.43, 20.07], [4.35, 7.18, 22.55], [0.48, 12.1, 22.75], [2.9, 10.88, 24.15], [2.03, 8.06, 23.95], [0.0, 14.38, 7.6], [4.55, 19.3, 6.74], [2.28, 18.62, 8.17], [2.28, 15.75, 8.3], [2.28, 14.86, 10.96], [2.28, 19.51, 10.87], [0.0, 18.61, 12.22], [0.0, 15.82, 12.22], [4.55, 14.89, 14.85], [4.55, 19.54, 14.85], [2.28, 18.61, 16.16], [2.28, 15.82, 16.16], [2.28, 14.89, 18.79], [2.28, 19.54, 18.79], [0.01, 18.5, 20.06], [4.5, 15.72, 20.28], [4.3, 14.87, 23.19], [0.62, 19.82, 22.45], [3.01, 19.02, 23.89], [1.96, 16.45, 23.87], [3.12, 5.72, 46.55], [2.17, 4.12, 47.02], [1.08, 4.12, 45.3], [4.52, 5.72, 45.28], [3.35, 5.72, 43.67], [2.21, 4.13, 43.69], [1.08, 4.13, 42.08], [4.49, 5.72, 42.08], [3.35, 5.72, 40.48], [2.21, 4.13, 40.48], [1.08, 4.13, 38.88], [4.49, 5.72, 38.88], [3.35, 5.72, 37.28], [2.21, 4.13, 37.28], [1.08, 4.13, 35.68], [4.49, 5.72, 35.68], [3.35, 5.72, 34.08], [2.21, 4.13, 34.08], [1.08, 4.13, 32.48], [4.49, 5.72, 32.47], [3.36, 5.72, 30.87], [2.22, 4.13, 30.88], [1.08, 4.14, 29.29], [4.5, 5.73, 29.27], [3.38, 5.76, 27.66], [2.28, 4.15, 27.69], [0.9, 4.17, 26.41], [4.47, 5.73, 25.97], [3.12, 8.91, 46.55], [2.17, 7.31, 47.02], [1.08, 7.31, 45.3], [4.52, 8.91, 45.28], [3.35, 8.91, 43.67], [2.21, 7.31, 43.69], [1.08, 7.31, 42.08], [4.49, 8.91, 42.08], [3.35, 8.91, 40.48], [2.21, 7.31, 40.48], [1.08, 7.31, 38.88], [4.49, 8.91, 38.88], [3.35, 8.91, 37.28], [2.21, 7.31, 37.28], [1.08, 7.31, 35.68], [4.49, 8.91, 35.68], [3.35, 8.91, 34.08], [2.21, 7.31, 34.08], [1.08, 7.31, 32.48], [4.49, 8.91, 32.47], [3.35, 8.9, 30.89], [2.22, 7.31, 30.87], [1.08, 7.32, 29.26], [4.48, 8.9, 29.3], [3.33, 8.9, 27.72], [2.21, 7.32, 27.63], [1.02, 7.39, 26.05], [4.45, 8.98, 26.11], [3.12, 12.09, 46.55], [2.17, 10.5, 47.02], [1.08, 10.5, 45.3], [4.52, 12.09, 45.28], [3.35, 12.09, 43.67], [2.21, 10.5, 43.69], [1.08, 10.5, 42.08], [4.49, 12.09, 42.08], [3.35, 12.09, 40.48], [2.21, 10.5, 40.48], [1.08, 10.5, 38.88], [4.49, 12.09, 38.88], [3.35, 12.09, 37.28], [2.21, 10.5, 37.28], [1.08, 10.5, 35.68], [4.49, 12.09, 35.68], [3.35, 12.09, 34.08], [2.21, 10.5, 34.08], [1.08, 10.5, 32.48], [4.49, 12.09, 32.47], [3.34, 12.09, 30.91], [2.22, 10.49, 30.9], [1.06, 10.49, 29.34], [4.49, 12.09, 29.34], [3.35, 12.08, 27.79], [2.25, 10.5, 27.76], [0.87, 10.51, 26.49], [4.41, 12.05, 26.1], [3.12, 15.28, 46.55], [2.17, 13.69, 47.02], [1.08, 13.68, 45.3], [4.52, 15.28, 45.28], [3.35, 15.28, 43.67], [2.21, 13.69, 43.69], [1.08, 13.69, 42.08], [4.49, 15.28, 42.08], [3.35, 15.28, 40.48], [2.21, 13.69, 40.48], [1.08, 13.69, 38.88], [4.49, 15.28, 38.88], [3.35, 15.28, 37.28], [2.21, 13.69, 37.28], [1.08, 13.69, 35.68], [4.49, 15.28, 35.68], [3.35, 15.28, 34.08], [2.21, 13.69, 34.08], [1.08, 13.69, 32.48], [4.49, 15.28, 32.47], [3.35, 15.29, 30.88], [2.22, 13.69, 30.89], [1.06, 13.69, 29.32], [4.48, 15.28, 29.27], [3.33, 15.26, 27.66], [2.23, 13.66, 27.72], [0.83, 13.64, 26.44], [4.47, 15.21, 26.03], [3.12, 18.47, 46.55], [2.17, 16.87, 47.02], [1.08, 16.87, 45.3], [4.52, 18.47, 45.28], [3.35, 18.47, 43.67], [2.21, 16.87, 43.69], [1.08, 16.87, 42.08], [4.49, 18.47, 42.08], [3.35, 18.47, 40.48], [2.21, 16.87, 40.48], [1.08, 16.87, 38.88], [4.49, 18.47, 38.88], [3.35, 18.47, 37.28], [2.21, 16.87, 37.28], [1.08, 16.87, 35.68], [4.49, 18.47, 35.68], [3.35, 18.47, 34.08], [2.21, 16.87, 34.08], [1.08, 16.87, 32.48], [4.49, 18.47, 32.47], [3.36, 18.46, 30.87], [2.21, 16.88, 30.86], [1.08, 16.87, 29.24], [4.5, 18.46, 29.26], [3.37, 18.43, 27.65], [2.22, 16.85, 27.61], [1.05, 16.79, 26.03], [4.48, 18.44, 25.98], [3.12, 21.65, 46.55], [2.17, 20.06, 47.02], [1.08, 20.06, 45.3], [4.52, 21.65, 45.28], [3.35, 21.65, 43.67], [2.21, 20.06, 43.69], [1.08, 20.06, 42.08], [4.49, 21.65, 42.08], [3.35, 21.65, 40.48], [2.21, 20.06, 40.48], [1.08, 20.06, 38.88], [4.49, 21.65, 38.88], [3.35, 21.65, 37.28], [2.21, 20.06, 37.28], [1.08, 20.06, 35.68], [4.49, 21.65, 35.68], [3.35, 21.65, 34.08], [2.21, 20.06, 34.08], [1.08, 20.06, 32.48], [4.49, 21.65, 32.47], [3.36, 21.65, 30.86], [2.22, 20.06, 30.87], [1.08, 20.06, 29.27], [4.5, 21.66, 29.25], [3.37, 21.66, 27.63], [2.26, 20.05, 27.66], [0.88, 20.05, 26.36], [4.49, 21.65, 25.97], [3.12, 2.53, 46.55], [2.17, 0.94, 47.02], [1.08, 0.94, 45.3], [4.52, 2.53, 45.28], [3.35, 2.53, 43.67], [2.21, 0.94, 43.69], [1.08, 0.94, 42.08], [4.49, 2.53, 42.08], [3.35, 2.53, 40.48], [2.21, 0.94, 40.48], [1.08, 0.94, 38.88], [4.49, 2.53, 38.88], [3.35, 2.53, 37.28], [2.21, 0.94, 37.28], [1.08, 0.94, 35.68], [4.49, 2.53, 35.68], [3.35, 2.53, 34.08], [2.21, 0.94, 34.08], [1.08, 0.94, 32.48], [4.49, 2.53, 32.47], [3.36, 2.53, 30.88], [2.22, 0.94, 30.86], [1.09, 0.94, 29.25], [4.5, 2.53, 29.28], [3.36, 2.54, 27.69], [2.23, 0.95, 27.62], [1.06, 0.96, 26.05], [4.49, 2.59, 26.06]], "relaxed_positions_A": [[0.0, 21.81, 7.6], [4.55, 4.42, 6.74], [2.28, 3.75, 8.17], [2.28, 0.88, 8.3], [2.28, 22.29, 10.96], [2.28, 4.64, 10.87], [0.0, 3.74, 12.22], [0.0, 0.95, 12.22], [4.55, 0.02, 14.85], [4.55, 4.66, 14.85], [2.28, 3.74, 16.16], [2.28, 0.95, 16.16], [2.28, 0.02, 18.79], [2.28, 4.66, 18.79], [0.01, 3.67, 20.02], [4.51, 0.93, 20.1], [4.28, 0.07, 22.78], [0.67, 4.57, 22.55], [3.11, 3.82, 24.13], [1.97, 1.18, 23.94], [0.0, 6.94, 7.6], [4.55, 11.86, 6.74], [2.28, 11.19, 8.17], [2.28, 8.32, 8.3], [2.28, 7.42, 10.96], [2.28, 12.07, 10.87], [0.0, 11.17, 12.22], [0.0, 8.38, 12.22], [4.55, 7.46, 14.85], [4.55, 12.1, 14.85], [2.28, 11.17, 16.16], [2.28, 8.38, 16.16], [2.28, 7.46, 18.79], [2.28, 12.1, 18.79], [0.02, 11.24, 20.15], [4.52, 8.43, 20.1], [4.3, 7.14, 22.56], [0.59, 12.09, 22.77], [3.02, 10.8, 24.12], [1.98, 8.03, 23.95], [0.0, 14.38, 7.6], [4.55, 19.3, 6.74], [2.28, 18.62, 8.17], [2.28, 15.75, 8.3], [2.28, 14.86, 10.96], [2.28, 19.51, 10.87], [0.0, 18.61, 12.22], [0.0, 15.82, 12.22], [4.55, 14.89, 14.85], [4.55, 19.54, 14.85], [2.28, 18.61, 16.16], [2.28, 15.82, 16.16], [2.28, 14.89, 18.79], [2.28, 19.54, 18.79], [0.01, 18.5, 20.05], [4.49, 15.71, 20.29], [4.27, 14.87, 23.15], [0.65, 19.82, 22.46], [3.03, 18.99, 23.88], [1.93, 16.44, 23.88], [3.12, 5.73, 46.58], [2.17, 4.13, 47.05], [1.08, 4.13, 45.33], [4.52, 5.73, 45.31], [3.35, 5.73, 43.7], [2.21, 4.13, 43.72], [1.08, 4.13, 42.11], [4.49, 5.73, 42.11], [3.35, 5.73, 40.51], [2.21, 4.13, 40.51], [1.08, 4.13, 38.91], [4.49, 5.73, 38.91], [3.35, 5.73, 37.31], [2.21, 4.13, 37.31], [1.08, 4.13, 35.71], [4.49, 5.73, 35.71], [3.35, 5.73, 34.11], [2.21, 4.13, 34.11], [1.08, 4.13, 32.51], [4.49, 5.73, 32.51], [3.36, 5.73, 30.9], [2.22, 4.14, 30.9], [1.07, 4.15, 29.31], [4.49, 5.75, 29.29], [3.37, 5.77, 27.69], [2.27, 4.17, 27.72], [0.87, 4.19, 26.46], [4.44, 5.75, 25.97], [3.12, 8.91, 46.58], [2.17, 7.32, 47.05], [1.08, 7.32, 45.33], [4.52, 8.91, 45.31], [3.35, 8.91, 43.7], [2.21, 7.32, 43.72], [1.08, 7.32, 42.11], [4.49, 8.91, 42.11], [3.35, 8.91, 40.51], [2.21, 7.32, 40.51], [1.08, 7.32, 38.91], [4.49, 8.91, 38.91], [3.35, 8.91, 37.31], [2.21, 7.32, 37.31], [1.08, 7.32, 35.71], [4.49, 8.91, 35.71], [3.35, 8.91, 34.11], [2.21, 7.32, 34.11], [1.08, 7.32, 32.51], [4.49, 8.91, 32.51], [3.35, 8.91, 30.92], [2.21, 7.32, 30.9], [1.08, 7.33, 29.29], [4.48, 8.9, 29.32], [3.32, 8.92, 27.75], [2.2, 7.34, 27.64], [1.01, 7.4, 26.08], [4.43, 9.0, 26.11], [3.12, 12.1, 46.58], [2.17, 10.51, 47.05], [1.08, 10.51, 45.33], [4.52, 12.1, 45.31], [3.35, 12.1, 43.7], [2.21, 10.51, 43.72], [1.08, 10.51, 42.11], [4.49, 12.1, 42.11], [3.35, 12.1, 40.51], [2.21, 10.51, 40.51], [1.08, 10.51, 38.91], [4.49, 12.1, 38.91], [3.35, 12.1, 37.31], [2.21, 10.51, 37.31], [1.08, 10.51, 35.71], [4.49, 12.1, 35.71], [3.35, 12.1, 34.11], [2.21, 10.51, 34.11], [1.08, 10.51, 32.51], [4.49, 12.1, 32.51], [3.34, 12.1, 30.94], [2.22, 10.5, 30.93], [1.04, 10.5, 29.36], [4.49, 12.1, 29.37], [3.32, 12.1, 27.83], [2.24, 10.51, 27.79], [0.83, 10.53, 26.55], [4.36, 12.07, 26.14], [3.12, 15.29, 46.58], [2.17, 13.69, 47.05], [1.08, 13.69, 45.33], [4.52, 15.29, 45.31], [3.35, 15.29, 43.7], [2.21, 13.69, 43.72], [1.08, 13.69, 42.11], [4.49, 15.29, 42.11], [3.35, 15.29, 40.51], [2.21, 13.69, 40.51], [1.08, 13.69, 38.91], [4.49, 15.29, 38.91], [3.35, 15.29, 37.31], [2.21, 13.69, 37.31], [1.08, 13.69, 35.71], [4.49, 15.29, 35.71], [3.35, 15.29, 34.11], [2.21, 13.69, 34.11], [1.08, 13.69, 32.51], [4.49, 15.29, 32.51], [3.35, 15.3, 30.91], [2.22, 13.7, 30.92], [1.05, 13.7, 29.35], [4.47, 15.29, 29.29], [3.32, 15.26, 27.69], [2.22, 13.67, 27.74], [0.81, 13.66, 26.48], [4.45, 15.22, 26.04], [3.12, 18.47, 46.58], [2.17, 16.88, 47.05], [1.08, 16.88, 45.33], [4.52, 18.48, 45.31], [3.35, 18.47, 43.7], [2.21, 16.88, 43.72], [1.08, 16.88, 42.11], [4.49, 18.48, 42.11], [3.35, 18.48, 40.51], [2.21, 16.88, 40.51], [1.08, 16.88, 38.91], [4.49, 18.48, 38.91], [3.35, 18.48, 37.31], [2.21, 16.88, 37.31], [1.08, 16.88, 35.71], [4.49, 18.48, 35.71], [3.35, 18.48, 34.11], [2.21, 16.88, 34.11], [1.08, 16.88, 32.51], [4.49, 18.48, 32.51], [3.36, 18.47, 30.9], [2.21, 16.88, 30.89], [1.08, 16.87, 29.27], [4.49, 18.46, 29.28], [3.36, 18.44, 27.68], [2.2, 16.86, 27.63], [1.04, 16.81, 26.06], [4.46, 18.45, 26.0], [3.12, 21.66, 46.58], [2.17, 20.07, 47.05], [1.08, 20.07, 45.33], [4.52, 21.66, 45.31], [3.35, 21.66, 43.7], [2.21, 20.07, 43.72], [1.08, 20.07, 42.11], [4.49, 21.66, 42.11], [3.35, 21.66, 40.51], [2.21, 20.07, 40.51], [1.08, 20.07, 38.91], [4.49, 21.66, 38.91], [3.35, 21.66, 37.31], [2.21, 20.07, 37.31], [1.08, 20.07, 35.71], [4.49, 21.66, 35.71], [3.35, 21.66, 34.11], [2.21, 20.07, 34.11], [1.08, 20.07, 32.51], [4.49, 21.66, 32.51], [3.36, 21.66, 30.89], [2.22, 20.07, 30.89], [1.07, 20.06, 29.29], [4.49, 21.67, 29.27], [3.36, 21.67, 27.66], [2.26, 20.06, 27.68], [0.86, 20.07, 26.4], [4.47, 21.65, 25.97], [3.12, 2.54, 46.58], [2.17, 0.95, 47.05], [1.08, 0.95, 45.33], [4.52, 2.54, 45.31], [3.35, 2.54, 43.7], [2.21, 0.95, 43.72], [1.08, 0.95, 42.11], [4.49, 2.54, 42.11], [3.35, 2.54, 40.51], [2.21, 0.95, 40.51], [1.08, 0.95, 38.91], [4.49, 2.54, 38.91], [3.35, 2.54, 37.31], [2.21, 0.95, 37.31], [1.08, 0.95, 35.71], [4.49, 2.54, 35.71], [3.35, 2.54, 34.11], [2.21, 0.95, 34.11], [1.08, 0.95, 32.51], [4.49, 2.54, 32.51], [3.36, 2.54, 30.9], [2.22, 0.94, 30.89], [1.09, 0.95, 29.27], [4.5, 2.54, 29.3], [3.35, 2.55, 27.71], [2.22, 0.95, 27.63], [1.04, 0.96, 26.08], [4.47, 2.6, 26.07]], "largest_force_eV_per_A": 0.027}, "run_times": ["structure search with the learned potential PET-MAD and D3 (256 atoms): 1,027 s on 16 vCPUs (AMD EPYC).", "r²SCAN+rVV10 potentials and edges of a bulk crystal in our DFT code, 2 runs (2 to 4 atoms): 6 to 13 s each on 16 vCPUs (AMD EPYC, Intel Xeon).", "HSE06 band edges of a bulk crystal in our DFT code, 2 runs (2 to 4 atoms): 7 to 11 s each on 16 vCPUs (AMD EPYC, Intel Xeon).", "r²SCAN+rVV10 relaxation of a slab in our DFT code, 3 runs (60 to 256 atoms): 63 to 1,051 s each on 16 vCPUs (Intel Xeon).", "r²SCAN+rVV10 single point of a slab in our DFT code, 3 runs (60 to 256 atoms): 53 to 811 s each on 16 vCPUs (AMD EPYC, Intel Xeon)."]}